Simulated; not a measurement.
{"material": "amorphous Ge₂₁Se₆₄.₈S₁₄.₂", "family": "chalcogenide glasses", "design": {"Ge": 21, "As": 0, "Sb": 0, "Si": 0, "Ga": 0, "chalcogens": {"Se": 82, "S": 18}}, "nominal_atomic_percent": {"Ge": 21, "Se": 64.78, "S": 14.22}, "method": "One small cell of this glass, which a learned potential quenched from the melt. r²SCAN-D3 in the DFT code relaxed the atoms without spin, in a cell whose volume the potential had set, and HSE06 was run on the result. A gap lies between a cell's highest filled and lowest empty levels at Γ. The gap without tail states leaves about four orbitals per hundred atoms out of each band. The formation energy is from the elements' crystals, with no correction. The quench is many orders of magnitude faster than any real melt's, and the glass has no hydrogen or pores, so a deposited film may be denser or lighter. This composition may crystallise or unmix when it is really melted. In tests r²SCAN-D3 lowered the potential's resting cells by 20 to 75 meV/atom, so the potential's structures are approximate.", "check_against_measurements": "None of these values has been checked against measurements.", "atoms_in_the_cell": {"Ge": 17, "S": 12, "Se": 52}, "shows_crystalline_order": false, "formation_energy_ev_per_atom": -0.117, "r2scan_gap_ev": 1.523, "r2scan_gap_without_tail_states_ev": 1.875, "hse06_gap_ev": 2.151, "hse06_gap_without_tail_states_ev": 2.536, "relaxation": {"converged": true, "steps": 12, "energy_change_ev": -1.831, "largest_force_left_ev_per_angstrom": 0.049}, "structure_from_the_learned_potential": {"cubic_cell_side_angstrom": 13.735, "positions_angstrom": {"Ge": [[3.92, 10.184, 5.654], [11.893, 3.675, 11.441], [8.633, 8.462, 8.639], [7.466, 7.24, 0.255], [7.335, 2.928, 7.022], [7.203, 9.807, 11.375], [9.141, 1.498, 11.18], [4.416, 0.72, 0.179], [4.551, 11.946, 11.861], [11.481, 0.431, 12.38], [9.936, 8.886, 1.602], [11.693, 10.864, 5.676], [6.631, 9.245, 6.55], [4.579, 3.677, 4.83], [4.015, 4.059, 1.346], [11.058, 11.497, 2.329], [0.853, 12.309, 6.439]], "S": [[10.862, 0.429, 10.223], [9.423, 0.646, 13.236], [12.784, 2.181, 12.848], [8.898, 8.025, 3.4], [5.764, 11.082, 10.212], [9.278, 10.967, 1.069], [5.897, 12.895, 13.345], [13.697, 11.175, 4.742], [7.402, 7.831, 10.383], [11.995, 9.446, 2.238], [3.213, 10.293, 12.624], [4.586, 9.043, 7.454]], "Se": [[10.129, 12.102, 4.421], [12.813, 3.506, 9.238], [13.252, 7.743, 6.449], [12.16, 4.209, 2.257], [0.044, 0.82, 6.307], [4.107, 4.825, 6.859], [12.776, 6.326, 3.069], [0.377, 8.591, 11.152], [9.799, 7.33, 13.587], [7.838, 0.758, 7.923], [2.996, 13.486, 10.901], [10.899, 8.179, 9.289], [1.726, 10.536, 10.984], [9.974, 3.988, 3.073], [10.903, 2.72, 6.407], [1.167, 5.293, 12.346], [9.222, 11.113, 11.205], [7.834, 7.212, 6.776], [6.72, 5.255, 12.908], [9.305, 4.3, 7.125], [7.064, 1.093, 10.131], [5.622, 3.884, 8.382], [7.151, 6.953, 2.616], [2.567, 13.371, 1.248], [3.222, 12.357, 6.334], [13.511, 5.749, 5.244], [0.013, 11.447, 8.497], [4.37, 5.46, 13.169], [6.31, 9.263, 13.518], [2.831, 9.78, 2.168], [6.016, 10.235, 4.501], [1.779, 1.667, 7.643], [12.672, 12.275, 13.092], [11.483, 11.791, 7.854], [1.959, 6.884, 10.808], [11.018, 9.6, 11.181], [1.73, 3.335, 1.218], [11.186, 8.533, 5.685], [12.608, 13.108, 1.581], [10.163, 1.993, 4.283], [6.779, 2.814, 4.718], [3.653, 1.775, 11.923], [3.887, 11.875, 2.506], [2.462, 8.868, 4.291], [3.141, 1.821, 4.374], [4.259, 5.423, 3.256], [8.118, 10.62, 7.771], [1.301, 2.984, 3.527], [5.599, 2.29, 1.48], [9.521, 3.828, 11.322], [0.726, 1.9, 9.726], [12.577, 5.776, 12.343]]}}, "structure_relaxed_by_dft": {"cubic_cell_side_angstrom": 13.735, "positions_angstrom": {"Ge": [[3.766, 9.933, 5.594], [11.931, 3.927, 11.374], [8.659, 8.339, 8.603], [7.403, 7.037, 0.439], [7.427, 2.917, 7.142], [7.132, 9.626, 11.393], [9.143, 1.716, 11.178], [4.395, 0.68, 0.174], [4.515, 11.951, 11.779], [11.472, 0.604, 12.363], [9.861, 8.773, 1.716], [11.548, 10.829, 5.708], [6.439, 9.027, 6.631], [4.634, 3.596, 4.937], [4.038, 3.948, 1.402], [10.798, 11.425, 2.324], [0.805, 12.285, 6.407]], "S": [[10.849, 0.626, 10.212], [9.456, 0.939, 13.271], [12.808, 2.367, 12.724], [8.866, 8.008, 3.547], [5.605, 10.824, 10.238], [9.098, 10.79, 1.039], [5.877, 12.865, 13.271], [13.491, 11.281, 4.707], [7.449, 7.683, 10.369], [11.904, 9.463, 2.271], [2.937, 10.719, 12.77], [4.343, 8.697, 7.375]], "Se": [[9.818, 11.819, 4.454], [12.883, 3.776, 9.217], [13.604, 7.89, 6.361], [12.533, 4.416, 2.229], [0.09, 0.796, 6.18], [4.415, 4.942, 6.875], [13.527, 6.323, 3.061], [0.385, 8.899, 10.991], [9.739, 7.015, 0.155], [7.879, 0.719, 8.007], [3.398, 13.673, 10.525], [10.963, 8.504, 9.138], [1.55, 10.908, 11.015], [10.315, 4.248, 3.061], [10.939, 2.594, 6.428], [1.209, 5.694, 12.047], [9.07, 11.012, 11.153], [7.74, 7.028, 6.818], [6.661, 5.117, 12.995], [9.445, 4.216, 7.183], [7.069, 1.141, 10.16], [5.54, 3.607, 8.448], [7.067, 6.872, 2.803], [2.606, 13.451, 1.434], [3.153, 12.115, 6.405], [0.11, 5.813, 5.385], [13.592, 11.282, 8.349], [4.356, 5.388, 13.253], [6.315, 9.083, 13.577], [3.513, 9.629, 2.106], [5.917, 10.12, 4.61], [1.639, 1.937, 7.546], [12.669, 12.511, 13.253], [11.436, 11.981, 7.768], [1.561, 7.027, 10.144], [10.632, 9.305, 11.356], [1.861, 3.019, 1.21], [11.311, 8.44, 5.938], [12.208, 13.227, 1.71], [10.336, 2.207, 4.158], [6.834, 2.714, 4.852], [3.759, 1.818, 11.922], [3.975, 11.887, 2.534], [2.262, 8.999, 3.989], [3.287, 1.699, 4.433], [4.19, 5.292, 3.322], [7.93, 10.446, 7.787], [1.394, 2.721, 3.54], [5.7, 2.245, 1.389], [9.567, 4.073, 11.185], [0.69, 2.005, 9.653], [12.65, 5.96, 12.389]]}}, "run_times": ["a learned potential's quench at 0.5 K/ps in LAMMPS, 4 melts to a run, 4 runs (400 to 401 atoms): 4,035 to 5,575 s each on 4 vCPUs (AMD EPYC, Intel Xeon).", "a learned potential's quench of 6 small cells in LAMMPS (80 atoms): 322 s on 4 vCPUs (AMD EPYC).", "r²SCAN-D3 relaxation, 6 runs (80 to 82 atoms): 131 to 440 s each on 16 vCPUs (AMD EPYC, Intel Xeon).", "r²SCAN-D3 single point, 6 runs (80 to 82 atoms): 9 to 19 s each on 16 vCPUs (AMD EPYC, Intel Xeon).", "HSE06 single point, 6 runs (80 to 82 atoms): 40 to 72 s each on 16 vCPUs (AMD EPYC, Intel Xeon)."]}